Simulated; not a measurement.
{"formula": "Ca2Pd7P4", "space_group": "Pmn2_1", "property": "Bader charges", "method": {"name": "r²SCAN, with Bader's analysis of the density", "program": "our DFT code", "known_error": "In our tests on over 100 crystals, our DFT code's and VASP's mean charges of an element differed by 0.01 e in the median, and by about 0.3 e at most, in perchlorates, where our DFT code's match a calculation with all the electrons."}, "notes": ["Sites are numbered by element in the order of the structure's list, and are given only where an element's atoms differ by 0.05 e or more.", "A Bader charge is not an oxidation state: in a salt it's usually smaller, and in an alloy it also counts how the atoms share the space.", "Our own script averages the atoms' charges, and gives any maximum of the density on a bond between two like atoms of a non-metal or metalloid to those atoms.", "Electrons between the atoms, as in an electride, count as an atom's unless the density has a maximum there."], "values": {"mean_charges_e": {"Ca": 1.45, "Pd": -0.21, "P": -0.35}, "charges_of_unlike_sites_e": {"Pd1": -0.2, "Pd2": -0.18, "Pd3": -0.24, "Pd4": -0.26, "Pd5": -0.26, "Pd6": -0.2, "Pd7": -0.17, "P1": -0.17, "P2": -0.35, "P3": -0.59, "P4": -0.27}, "mean_basin_volumes_Å3": {"Ca": 13.1, "Pd": 17.5, "P": 16.7}}, "structure": {"cell": {"a": 3.979, "b": 9.805, "c": 11.045}, "sites": [["Ca", "2a", 0, 0.0647, 0], ["Ca", "2a", 0, 0.4353, 0.2066], ["Pd", "2a", 0, 0.0489, 0.6862], ["Pd", "2a", 0, 0.087, 0.3098], ["Pd", "2a", 0, 0.3058, 0.7984], ["Pd", "2a", 0, 0.4112, 0.5197], ["Pd", "2a", 0, 0.6894, 0.4861], ["Pd", "2a", 0, 0.7225, 0.8731], ["Pd", "2a", 0, 0.7568, 0.1225], ["P", "2a", 0, 0.1747, 0.5047], ["P", "2a", 0, 0.4844, 0.9307], ["P", "2a", 0, 0.807, 0.6741], ["P", "2a", 0, 0.8422, 0.3178]], "relaxed_in": "r²SCAN", "starting_structure": "a guess, made by putting other elements into another crystal's structure, and relaxing or resizing it with learned potentials"}, "ground_state": {"method": "r²SCAN", "program": "our DFT code", "energy_above_hull_meV_per_atom": 24, "magnetic_order": "none"}, "run_times": {"this_property": ["Our DFT code, r²SCAN single point with Bader charges (26 atoms, 216 k-points): 3.0 min on 16 vCPUs (Intel Xeon)."]}}